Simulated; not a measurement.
{"formula": "MgP2", "space_group": "P4_32_12", "property": "second-order optical susceptibility", "method": {"name": "the symmetry of the structure as r²SCAN relaxed it, within 0.03 Å", "program": "dft", "known_error": "It is exact for that structure, but the relaxation can lose a weak distortion, and can't find one that the starting structure's symmetry forbids."}, "notes": ["It is zero at low frequency, since the point group allows only d₁₄ = −d₂₅, which Kleinman's symmetry forbids there. At higher frequencies d₁₄ needn't be zero.", "The remaining notes are on the crystal's structure and ground state.", "The gap in r²SCAN is typically 20 to 30% too narrow, by our tests."], "structure": {"cell": {"a": 5.31, "c": 19.639}, "sites": [["Mg", "8b", 0.1256, 0.3535, 0.1991], ["P", "8b", 0.0191, 0.0225, 0.6272], ["P", "8b", 0.196, 0.7199, 0.436]], "relaxed_in": "r²SCAN", "starting_structure": "a guess, made by putting other elements into another crystal's structure, and relaxing or resizing it with learned potentials"}, "values": {"powder_d_pm_per_V": 0.0, "largest_d_with_pump_and_harmonic_polarised_alike_pm_per_V": 0.0}, "ground_state": {"method": "r²SCAN", "program": "dft", "energy_above_hull_meV_per_atom": 60, "magnetic_order": "none"}}